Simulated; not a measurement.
{"material": "amorphous Ge₂₇As₁₅Se₃₁.₃Te₂₆.₇", "family": "chalcogenide glasses", "design": {"Ge": 27, "As": 15, "Sb": 0, "Si": 0, "Ga": 0, "chalcogens": {"Se": 54, "Te": 46}}, "nominal_atomic_percent": {"Ge": 27, "As": 15, "Se": 31.32, "Te": 26.68}, "method": "One small cell of this glass, which a learned potential quenched from the melt. r²SCAN-D3 in the DFT code relaxed the atoms without spin, in a cell whose volume the potential had set, and HSE06 was run on the result. A gap lies between a cell's highest filled and lowest empty levels at Γ. The gap without tail states leaves about four orbitals per hundred atoms out of each band. The formation energy is from the elements' crystals, with no correction. The quench is many orders of magnitude faster than any real melt's, and the glass has no hydrogen or pores, so a deposited film may be denser or lighter. This composition may crystallise or unmix when it is really melted. In tests r²SCAN-D3 lowered the potential's resting cells by 20 to 75 meV/atom, so the potential's structures are approximate.", "check_against_measurements": "None of these values has been checked against measurements.", "atoms_in_the_cell": {"As": 12, "Ge": 22, "Se": 25, "Te": 22}, "shows_crystalline_order": false, "formation_energy_ev_per_atom": -0.047, "r2scan_gap_ev": 0.819, "r2scan_gap_without_tail_states_ev": 1.343, "hse06_gap_ev": 1.178, "hse06_gap_without_tail_states_ev": 1.778, "relaxation": {"converged": true, "steps": 22, "energy_change_ev": -2.012, "largest_force_left_ev_per_angstrom": 0.04}, "structure_from_the_learned_potential": {"cubic_cell_side_angstrom": 13.696, "positions_angstrom": {"As": [[12.349, 3.856, 12.933], [2.375, 9.36, 11.758], [5.943, 5.088, 10.548], [3.314, 1.567, 3.49], [11.45, 5.332, 1.085], [9.648, 8.792, 6.612], [11.75, 3.002, 9.523], [5.45, 12.544, 5.051], [11.688, 1.696, 0.471], [3.95, 0.088, 0.173], [1.914, 13.227, 4.087], [2.227, 13.272, 6.559]], "Ge": [[8.169, 1.771, 0.06], [4.687, 8.72, 12.387], [4.555, 4.508, 4.66], [11.478, 3.238, 2.41], [9.755, 11.809, 10.66], [7.541, 12.798, 11.52], [7.667, 3.506, 2.658], [1.348, 8.038, 7.832], [5.656, 0.428, 7.584], [0.121, 5.379, 1.768], [8.213, 8.114, 11.47], [6.952, 7.275, 4.856], [5.916, 2.63, 10.978], [11.517, 5.59, 7.656], [12.121, 9.036, 6.548], [8.774, 13.219, 7.425], [1.058, 11.103, 6.695], [4.703, 6.492, 7.568], [5.586, 6.218, 1.566], [5.066, 12.233, 12.226], [0.106, 8.812, 0.819], [11.002, 9.712, 13.233]], "Se": [[9.382, 6.613, 7.626], [7.864, 5.585, 1.322], [7.718, 1.653, 7.176], [8.006, 13.067, 0.231], [6.063, 4.616, 8.176], [10.669, 13.165, 8.847], [3.728, 2.515, 5.674], [9.743, 3.029, 3.947], [3.3, 6.206, 5.664], [4.397, 6.503, 13.212], [11.472, 11.872, 12.314], [6.928, 4.774, 4.96], [1.726, 10.426, 0.163], [12.387, 5.353, 9.833], [0.971, 4.355, 13.489], [4.063, 4.538, 2.352], [5.484, 10.422, 0.107], [8.74, 9.003, 13.617], [6.237, 8.225, 6.954], [6.133, 8.758, 10.486], [2.74, 9.442, 6.464], [1.184, 7.388, 2.392], [11.906, 9.884, 1.754], [11.111, 3.298, 7.196], [9.488, 12.507, 5.251]], "Te": [[3.631, 11.385, 3.485], [7.554, 11.124, 4.303], [0.037, 3.62, 3.704], [5.801, 0.715, 3.266], [9.404, 7.897, 4.167], [13.031, 10.699, 4.775], [3.278, 11.419, 10.437], [0.028, 0.954, 6.743], [4.158, 1.261, 9.677], [0.204, 0.438, 1.089], [0.454, 1.917, 9.275], [13.319, 6.677, 6.079], [2.941, 6.807, 9.502], [13.389, 9.997, 8.753], [6.823, 11.837, 8.474], [8.46, 5.508, 11.248], [12.639, 7.818, 12.402], [9.91, 9.315, 9.878], [5.35, 2.336, 13.543], [5.453, 8.341, 3.011], [8.366, 1.672, 10.907], [1.784, 0.716, 12.543]]}}, "structure_relaxed_by_dft": {"cubic_cell_side_angstrom": 13.696, "positions_angstrom": {"As": [[12.515, 4.15, 12.888], [2.491, 9.429, 11.716], [6.087, 5.088, 10.563], [3.372, 1.307, 3.399], [11.535, 5.581, 1.026], [9.684, 8.823, 6.46], [12.287, 2.973, 9.34], [5.642, 12.338, 4.824], [11.714, 2.067, 0.326], [3.669, 0.413, 13.653], [1.988, 13.05, 4.3], [2.064, 13.265, 6.748]], "Ge": [[8.232, 1.857, 0.144], [4.737, 8.866, 12.612], [4.55, 4.39, 4.687], [11.606, 3.481, 2.359], [9.4, 11.627, 10.705], [7.499, 12.825, 11.917], [7.713, 3.374, 2.652], [0.998, 7.946, 8.772], [5.286, 0.158, 7.368], [0.205, 5.565, 1.725], [8.286, 8.015, 11.496], [7.013, 7.132, 4.88], [5.929, 2.655, 11.022], [11.535, 5.599, 7.694], [12.139, 9.16, 6.53], [8.389, 12.835, 7.356], [1.042, 11.013, 6.931], [4.837, 6.348, 7.666], [5.609, 6.153, 1.643], [5.019, 12.384, 12.352], [0.196, 8.973, 0.706], [11.092, 9.768, 13.181]], "Se": [[9.47, 6.713, 7.66], [7.881, 5.555, 1.447], [7.472, 1.273, 6.954], [8.263, 13.167, 0.48], [6.344, 4.58, 8.224], [10.164, 13.07, 8.957], [3.91, 2.271, 5.55], [9.851, 2.996, 3.839], [3.343, 5.998, 5.836], [4.46, 6.595, 13.327], [11.262, 11.906, 12.17], [6.91, 4.677, 5.005], [1.672, 10.671, 13.625], [12.314, 5.32, 9.934], [1.125, 4.643, 13.427], [4.043, 4.458, 2.396], [5.409, 10.667, 0.336], [8.879, 9.0, 13.588], [6.263, 8.172, 6.911], [6.197, 8.813, 10.728], [2.581, 9.288, 7.461], [1.303, 7.602, 2.29], [11.986, 10.033, 1.674], [10.854, 3.343, 7.405], [9.454, 12.006, 5.333]], "Te": [[3.506, 10.958, 4.132], [7.578, 10.707, 4.095], [0.176, 3.8, 3.635], [5.631, 0.187, 2.734], [9.459, 7.716, 4.075], [13.269, 10.692, 4.763], [3.525, 11.421, 10.407], [13.528, 0.925, 6.622], [4.15, 1.488, 9.66], [0.011, 0.422, 0.443], [0.859, 3.04, 8.038], [13.402, 6.827, 6.33], [3.148, 6.424, 9.611], [12.839, 10.542, 8.66], [6.449, 11.542, 8.384], [8.602, 5.426, 11.255], [12.776, 7.968, 12.267], [9.673, 9.242, 9.681], [5.33, 2.492, 13.556], [5.41, 8.213, 3.151], [8.337, 1.569, 11.03], [1.771, 1.076, 12.002]]}}, "run_times": ["a learned potential's quench at 0.5 K/ps in LAMMPS, 4 melts to a run, 4 runs (399 to 401 atoms): 5,845 to 5,945 s each on 4 vCPUs (AMD EPYC).", "a learned potential's quench of 6 small cells in LAMMPS (79 atoms): 235 s on 4 vCPUs (AMD EPYC).", "r²SCAN-D3 relaxation, 6 runs (79 to 81 atoms): 115 to 559 s each on 16 vCPUs (AMD EPYC, Intel Xeon).", "r²SCAN-D3 single point, 6 runs (79 to 81 atoms): 11 to 22 s each on 16 vCPUs (AMD EPYC, Intel Xeon).", "HSE06 single point, 6 runs (79 to 81 atoms): 33 to 90 s each on 16 vCPUs (AMD EPYC, Intel Xeon)."]}